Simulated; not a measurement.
{"formula": "Ba2Ag5BiS6", "space_group": "C2/m", "property": "lattice thermal conductivity", "of": {"temperature_K": 300}, "method": {"name": "harmonic phonons by finite displacements in r²SCAN", "program": "Our DFT code for the forces and phonopy 4.13 for the interpolation, with our own scripts for the force constants and sums", "known_error": "In our tests of r²SCAN, 11 of 136 crystals with a measured structure had an imaginary mode, and in 7 crystals whose lowest mode was at 20i to 73i cm⁻¹, VASP's lay within 9 cm⁻¹ of it."}, "notes": ["Wavevectors q are in the reciprocal axes of the conventional cell.", "The vibrations are calculated without spin–orbit coupling, which can shift them with such heavy atoms.", "The remaining notes are on the crystal's structure and ground state.", "r²SCAN puts Cu's and Ag's filled d levels too high, so such a compound's gap is typically 0.6 to 1.1 eV too narrow, and can close.", "With spin–orbit coupling a gap in r²SCAN is usually too narrow, so it needn't be nearer the real one than the gap without."], "caution": "Some of these results are doubtful; see the notes after them.", "structure": {"cell": {"a": 13.857, "b": 4.235, "c": 11.358, "beta": 95.27}, "sites": [["Ag", "2a", 0, 0, 0], ["Ag", "4i", 0.018, 0, 0.2483], ["Ag", "4i", 0.3549, 0, 0.0381], ["Ba", "4i", 0.2535, 0, 0.7053], ["Bi", "2d", 0, 0.5, 0.5], ["S", "4i", 0.1305, 0, 0.4508], ["S", "4i", 0.1597, 0, 0.1002], ["S", "4i", 0.4131, 0, 0.2628]], "relaxed_in": "r²SCAN", "starting_structure": "a guess, made by putting other elements into another crystal's structure, and relaxing or resizing it with learned potentials"}, "values": {"conductivity_W_per_m_K": null}, "ground_state": {"method": "r²SCAN", "program": "our DFT code", "energy_above_hull_meV_per_atom": 0, "magnetic_order": "none"}, "notes_on_the_results": {"notes": ["No conductivity was calculated, since the Boltzmann equation needs every phonon to be real.", "There are imaginary modes at 6 of the 6 wavevectors that were calculated. The lowest calculated mode is 24i cm⁻¹ at q = (0, 0, 1/2). It has 77% of its kinetic energy on Bi and 15% on S, and moves the atoms mostly along b. Bi moves furthest. So the crystal would probably distort at 0 K, unless zero-point motion prevents it. Heat can make such a structure stable, which harmonic phonons can't show."]}, "run_times": {"this_property": ["Our DFT code, r²SCAN single point (14 atoms, 96 k-points): 29 s on 4 vCPUs (AMD EPYC).", "Our DFT code, r²SCAN single point, 121 runs: from 12 s (14 atoms, 96 k-points) to 43 s (28 atoms, 48 k-points) on 16 vCPUs (AMD EPYC), summing to 57 min.", "Our DFT code, r²SCAN DFPT permittivity and Born charges with their ground state (14 atoms, 60 k-points, further k-points of its own for the field's response): 46 s on 16 vCPUs (AMD EPYC).", "phonopy, phonon spectrum and thermal properties from given force constants (14 atoms): 6 s on 4 vCPUs (AMD EPYC).", "phonopy, phonon density of states from given force constants (14 atoms): 3 s on 4 vCPUs (AMD EPYC).", "Together these used 15 vCPU-hours."]}}